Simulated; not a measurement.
{"film": "amorphous In–Sn–Zn oxide (In:Sn:Zn = 4:1:1)", "defect": "an oxygen vacancy", "series": "Oxygen vacancies in amorphous In–Sn–Zn oxide (In:Sn:Zn = 4:1:1), from site to site", "method": "Plane-wave PAW DFT in our DFT code, at the one k-point (¼, ¼, ¼) and at the film's own fixed lattice. r²SCAN found the structures, with the middle of a smooth cutoff at 330 eV in the searches and then at 540 eV. HSE06, DD-PBE0 and HISS are single points at those structures, at 510 eV. DD-PBE0 has 1/ε∞ = 0.248 of exact exchange, by the film's calculated ε∞, and HISS is a double range-separated hybrid. An even number of electrons was relaxed without spin, and then tested for a lower magnetic state in r²SCAN, but in the hybrids only at saddles with a narrow gap. \"HSE06, relaxed\" is no single point, but has each structure converged again in HSE06. At each charge DFT relaxed starting structures about the site, and for a full shell that stayed there a learned potential proposed more. The lowest form at the site was taken, which needn't be the lowest in the cell. Where hops were searched, it then settled, step by step, into any lower minimum that it reaches with its electrons kept, either over less than 0.2 eV or, if that minimum is no hop away, by a way no higher than its lowest hop. Values are for the settled form unless they say otherwise. A vacancy lies at that O site of the perfect film which is left over when all O are matched to those by the least movement, so it can move while trapped electrons stay on some of the same metals. An ionised one often settles at another site, and its main level then includes that move. Annealing, which wasn't done, would let an ionised one find lower sites and the glass close up further about it, and so raise its levels. Where no other start held two electrons, some moved metals or an O by 1 to 3 Å to make room for them, and how fast such a form arises is unknown. A hop moves an O or H by over 1.5 Å to another site, or changes what an H is bonded to. It keeps any trapped electrons at every minimum and saddle on its way, and in r²SCAN has a barrier back of at least 0.15 eV. Its barrier is r²SCAN's highest saddle over the start, with no zero-point energy or correction for images. Where it has several, those within 0.1 eV of that one were tested too, and some lower ones, as where its prefactor is large. Its rate adds the waiting time over any of them that lengthens the wait by a quarter or more in some method. An untested one may still be the slowest. A rate is along that one way, and counts no time in any minimum but the start. A hop's end may fall further. A single hop may be undone, so these aren't the activation energies of diffusion. Climbing-image nudged elastic bands (NEBs) ran towards the likeliest neighbouring minima. A saddle was sought at each hump, and any that converged was relaxed down both sides, until saddles, or NEBs with no hump, joined the two ends, or a few rounds had run. The lowest hops found are given, with each sort of end in turn. Rates are from harmonic transition-state theory with quantum modes and no thermal expansion, times Skodje and Truhlar's tunnelling factor for a parabolic barrier. A prefactor is one saddle's rate divided by exp(−barrier/kT), so it includes the zero-point energy, which the barrier leaves out. Every method's rate has r²SCAN's prefactor, in which any other mode within 15 cm⁻¹ of zero counts as 15. The modes are the whole cell's, at the lower cutoff. Structures and charges are r²SCAN's. A metal counts as bonded to O and to H within 2.65 and 2.45 Å for In, 2.6 and 2.35 Å for Sn and 2.5 and 2.25 Å for Zn. A bond to O is broken or made if it passes that by 0.15 Å on both sides. Coordinates are in Å from the O, the vacant site, the H or the middle of two H.", "film's_making": "The film is modelled by 6 cubic and periodic cells of 150 atoms, with no surface and no hydrogen of their own. They're fully oxidised (In at +3, Sn at +4, Zn at +2), so no cation dopes them, and they have no carriers. A learned potential cooled each from a melt, at 30 K/ps from 1,900 to 700 K, at no pressure. Its cations began mixed at random, and cells so small can't show whether they would separate. r²SCAN relaxed the cells to zero pressure, though a cube keeps a shear stress, mostly of 1 to 2 GPa, and aged them: it put a vacancy (neutral, and +2) or a proton at each O, or a hydride beside each metal atom, relaxed, undid that and relaxed again, and kept forms that were over 0.04 eV lower with no O–O or metal–metal bond. A wider search can still find lower ones. A sputtered or ALD film isn't made so, and its structure may differ.", "known_errors": "A random sample of defects was repeated, across some tens of amorphous oxides of In or Sn with various other cations. At the same structures, 55 r²SCAN barriers differed in VASP by 0.04 eV (root mean square; 5% of their mean). Against the RPA at the same structures, 227 barriers differed by 14% of their mean in r²SCAN, 8% in HSE06, 7% in DD-PBE0 and 18% in HISS (root mean squares). On average r²SCAN's were 7% lower, and HISS's 7% higher. The following tests are of the same methods in amorphous In–Ga–Zn oxides, and not in this film. At 34 sites r²SCAN's search was repeated with twice the effort and another seed. Of their 50 lowest barriers, 37 stayed within 0.05 eV. The rest moved by a median of 24%, and three several-fold, mostly as the defect began in another form. At the full cutoff and with opposite finite differences, 12 hops' r²SCAN prefactors moved by 0.08 of a decade (root mean square; 20%), but the harmonic approximation itself wasn't tested. Converged again in cells eight times as large, in r²SCAN at the lower cutoff, 61 barriers moved by 0.10 eV (root mean square; 12% of their mean), and most where the defect rearranges the film widely. Nine more had saddles whose filled level lay over r²SCAN's conduction edge or within 0.3 eV of it, and at least four of those ionised. Even with their electrons kept at the defect, the nine fell by 25% on average (17% in HSE06 at those structures), and two by over 75%. ", "lab_check": "Nothing that this method gives for defects in this film has been checked against measurements. Against six measured amorphous oxides with Sn or Mg, HSE06's gaps were on average 31% too narrow, and HISS's and DD-PBE0's 12 and 15% off (root mean squares). What follows is of the same method in oxides of In, Ga and Zn alone. We found no measured barrier or rate that is known to be this defect's, so these values are unchecked. Models of films' anneals and transistors' drift that were built on like calculations have missed their tests against measurements.", "cell": {"atoms": "In40 Sn10 Zn10 O90", "side_Å": 12.44, "film's_density_g/cm³": 6.72}, "site": "cell 4, site 126 (In3Zn), an O that was chosen at random, apart from its cell's others", "charges": [{"charge": "+2", "start": {"vacant_O_site_in_the_perfect_film,_which_isn't_the_chosen_one": {"its_metals_(and_how_many_O_each_has)": "Sn at 2.01 Å (6 O), In at 2.06 Å (5 O), In at 2.20 Å (6 O)", "Bader_charge_e": -1.29, "electron's_potential_energy_over_the_mean_at_O_eV": 0.65}}, "search": "32 relaxations at neighbouring places, 97 NEBs and 107 saddles", "hops": [{"hop": "the vacancy moves", "saddles_on_the_way": 2, "at_the_highest": "a rearrangement on the way", "film's_change": {"furthest_move": "O by 1.59 Å", "move_over_0.5_Å": "2 O", "bonds_broken": "2 Sn–O", "bonds_made": "2 In–O"}, "saddle": {"its_unstable_mode_moves_most": "O", "moving_O's_metals": "Sn at 1.99 Å (6 O), In at 2.01 Å (5 O)", "atoms_within_3.5_Å_of_the_moving_O_xyz": "O 0.00 0.00 0.00; Sn -1.44 1.36 -0.08; In 0.62 -1.59 1.06; O -0.96 1.57 -2.03; O -2.83 -0.15 -0.02; In 1.83 2.28 0.38; O -0.25 2.91 0.65; O -0.87 -1.25 2.58; O 1.09 -0.33 -2.84; O 2.87 0.87 -0.74; O 2.03 -2.40 -0.45; O -2.16 1.46 1.95; O 1.55 1.60 2.42; Sn -2.58 -1.99 -0.59; O 2.52 -1.22 1.97; In -0.91 -0.10 -3.32", "imaginary_wavenumber_cm⁻¹": 117}, "end": {"metals_about_the_emptied_site": "In2Zn"}, "end_over_the_start_eV": {"r²SCAN": 0.55, "HSE06": 0.72, "DD-PBE0": 0.71, "HISS": 0.97, "HSE06, relaxed": 0.74}, "barrier_eV": {"r²SCAN": 0.85, "HSE06": 0.89, "DD-PBE0": 0.89, "HISS": 1.01, "HSE06, relaxed": 0.94}, "barrier's_range_across_methods": {"eV": 0.16, "percent_of_their_mean": 18}, "zero-point_change_eV": -0.05, "other_saddles_that_slow_it": [{"over_r²SCAN's_highest_eV": {"r²SCAN": -0.02, "HSE06": 0.06, "DD-PBE0": 0.06, "HISS": 0.17}, "imaginary_wavenumber_cm⁻¹": 147, "zero-point_change_eV": -0.08, "prefactor_THz": {"100 °C": 180.0, "250 °C": 130.0, "400 °C": 120.0}}], "rates": {"100 °C": {"prefactor_THz": 33.0, "log10_of_the_rate_per_second": {"r²SCAN": 2.0, "HSE06": 1.1, "DD-PBE0": 1.2, "HISS": -1.7, "HSE06, relaxed": 0.4}, "range_in_decades": 3.7}, "250 °C": {"prefactor_THz": 28.0, "log10_of_the_rate_per_second": {"r²SCAN": 5.2, "HSE06": 4.6, "DD-PBE0": 4.6, "HISS": 2.7, "HSE06, relaxed": 4.1}, "range_in_decades": 2.5}, "400 °C": {"prefactor_THz": 26.0, "log10_of_the_rate_per_second": {"r²SCAN": 7.0, "HSE06": 6.5, "DD-PBE0": 6.5, "HISS": 5.2, "HSE06, relaxed": 6.2}, "range_in_decades": 1.8}}, "notes": ["Its rates count the other saddle given too, while the barrier and the prefactor beside them are those of r²SCAN's highest alone. A height over it is from single points at both saddles, as the search left them, with spin tested only at a narrow gap. Relaxed HSE06 takes HSE06's."]}, {"hop": "the vacancy moves", "saddles_on_the_way": 3, "film's_change": {"furthest_move": "O by 1.88 Å", "move_over_0.5_Å": "10 O and 3 In", "bonds_broken": "6 In–O and 2 Sn–O", "bonds_made": "6 In–O and 2 Zn–O"}, "saddle": {"its_unstable_mode_moves_most": "O", "moving_O's_metals": "Sn at 1.93 Å (5 O), In at 2.07 Å (5 O)", "atoms_within_3.5_Å_of_the_moving_O_xyz": "O 0.00 0.00 0.00; Sn -1.77 0.12 -0.74; In 1.85 0.90 -0.19; O 1.57 0.27 1.96; O -2.33 0.29 1.41; O -1.29 0.08 -2.67; O 2.61 -0.70 -1.31; In -0.85 1.20 2.64; In 0.44 -3.04 0.44; O -2.77 -1.56 -0.36; O -0.51 2.74 -1.68; O -0.93 -2.64 1.99; O 0.45 2.68 2.20", "imaginary_wavenumber_cm⁻¹": 102}, "end": {"metals_about_the_emptied_site": "In3Sn"}, "end_over_the_start_eV": {"r²SCAN": 0.62, "HSE06": 0.71, "DD-PBE0": 0.71, "HISS": 0.85, "HSE06, relaxed": 0.72}, "barrier_eV": {"r²SCAN": 0.99, "HSE06": 1.02, "DD-PBE0": 1.02, "HISS": 1.09, "HSE06, relaxed": 1.05}, "barrier's_range_across_methods": {"eV": 0.09, "percent_of_their_mean": 9}, "zero-point_change_eV": -0.06, "rates": {"100 °C": {"prefactor_THz": 400.0, "log10_of_the_rate_per_second": {"r²SCAN": 1.2, "HSE06": 0.9, "DD-PBE0": 0.8, "HISS": -0.1, "HSE06, relaxed": 0.5}, "range_in_decades": 1.3}, "250 °C": {"prefactor_THz": 340.0, "log10_of_the_rate_per_second": {"r²SCAN": 5.0, "HSE06": 4.7, "DD-PBE0": 4.7, "HISS": 4.0, "HSE06, relaxed": 4.4}, "range_in_decades": 0.9}, "400 °C": {"prefactor_THz": 320.0, "log10_of_the_rate_per_second": {"r²SCAN": 7.1, "HSE06": 6.9, "DD-PBE0": 6.9, "HISS": 6.4, "HSE06, relaxed": 6.7}, "range_in_decades": 0.7}}}, {"hop": "the vacancy moves", "saddles_on_the_way": 3, "film's_change": {"furthest_move": "O by 2.50 Å", "move_over_0.5_Å": "8 O and 2 In", "bonds_broken": "6 In–O and 2 Sn–O", "bonds_made": "9 In–O and 1 Zn–O"}, "saddle": {"its_unstable_mode_moves_most": "In", "moving_O's_metals": "Sn at 1.96 Å (5 O), In at 2.21 Å (5 O), In at 2.61 Å (6 O)", "atoms_within_3.5_Å_of_the_moving_O_xyz": "O 0.00 0.00 0.00; Sn -1.31 1.07 0.98; In -0.59 -0.57 -2.05; In 0.83 -1.83 1.66; O 1.39 -0.88 -2.17; O -0.39 -2.75 0.29; O -2.47 -0.55 1.20; O 0.02 2.55 1.54; O 2.95 0.46 0.09; In 2.16 2.10 1.16; O -2.42 2.37 -0.06; Sn -2.36 -2.42 0.40; O -2.21 -2.02 -1.72", "imaginary_wavenumber_cm⁻¹": 80}, "end": {"metals_about_the_emptied_site": "In2Sn"}, "end_over_the_start_eV": {"r²SCAN": 0.5, "HSE06": 0.7, "DD-PBE0": 0.69, "HISS": 0.92, "HSE06, relaxed": 0.67}, "barrier_eV": {"r²SCAN": 1.14, "HSE06": 1.38, "DD-PBE0": 1.37, "HISS": 1.65}, "barrier's_range_across_methods": {"eV": 0.51, "percent_of_their_mean": 37}, "zero-point_change_eV": -0.13, "rates": {"100 °C": {"prefactor_THz": 18000.0, "log10_of_the_rate_per_second": {"r²SCAN": 0.9, "HSE06": -2.4, "DD-PBE0": -2.3, "HISS": -6.1}, "range_in_decades": 6.9}, "250 °C": {"prefactor_THz": 11000.0, "log10_of_the_rate_per_second": {"r²SCAN": 5.1, "HSE06": 2.8, "DD-PBE0": 2.8, "HISS": 0.1}, "range_in_decades": 5.0}, "400 °C": {"prefactor_THz": 9500.0, "log10_of_the_rate_per_second": {"r²SCAN": 7.5, "HSE06": 5.7, "DD-PBE0": 5.7, "HISS": 3.6}, "range_in_decades": 3.8}}, "notes": ["At the saddle, a run in relaxed HSE06 failed.", "Its prefactor is unusually large, as the modes are much softer at the saddle. The harmonic rate may be too high, or another of its saddles may limit it."]}]}, {"charge": "0", "start": {"vacant_O_site_in_the_perfect_film": {"its_metals_(and_how_many_O_each_has)": "Zn at 1.94 Å (4 O), In at 2.16 Å (6 O), In at 2.17 Å (5 O), In at 2.31 Å (5 O)", "Bader_charge_e": -1.28, "electron's_potential_energy_over_the_mean_at_O_eV": -0.31}, "trapped_electrons": {"of_the_highest_filled_level": "Zn with 3 O has 18% (and gains 0.49 e), In with 4 O has 11% (and gains 0.34 e), In with 5 O has 9% (and gains 0.32 e)", "closest_of_those_metals": "Zn–In at 2.95 Å, against 3.24 in the perfect film"}}, "search": "15 relaxations at neighbouring places, 15 NEBs and 13 saddles", "ionising": "It can give electrons to the conduction band. In r²SCAN the lowest such way found has its top 0.15 eV over the start. That is only an upper bound, and has no rate, since the band lies well over its true edge at this k-point. That way is lower than any hop that was found at this charge, so in r²SCAN it would probably ionise first.", "hops": [{"hop": "the vacancy moves", "saddles_on_the_way": 3, "at_the_highest": "a rearrangement on the way", "film's_change": {"furthest_move": "O by 2.25 Å", "move_over_0.5_Å": "6 O, 2 Zn and 1 In", "bonds_broken": "4 In–O, 1 Sn–O and 1 Zn–O", "bonds_made": "4 In–O, 1 Sn–O and 2 Zn–O"}, "saddle": {"its_unstable_mode_moves_most": "Zn", "moving_O's_metals": "In at 2.07 Å (4 O), Sn at 2.17 Å (6 O), In at 2.19 Å (5 O)", "atoms_within_3.5_Å_of_the_moving_O_xyz": "O 0.00 0.00 0.00; In -0.02 1.74 1.12; Sn 0.22 -0.02 -2.16; In -1.34 -1.64 0.54; In 1.68 -1.59 1.33; O -1.72 0.30 -2.06; O 0.38 -2.68 -0.17; O -0.23 -1.70 2.30; O 0.31 1.96 -2.17; O 2.11 -0.56 -1.98; O 0.73 1.04 2.92; O 0.85 3.39 0.11", "imaginary_wavenumber_cm⁻¹": 80}, "end": {"trapped_electrons": {"of_the_highest_filled_level": "In with 4 O has 21% (and gains 0.63 e), In with 4 O has 4% (and gains 0.14 e)", "closest_of_those_metals": "In–In at 3.49 Å, against 3.36 in the perfect film"}, "metals_about_the_emptied_site": "In3Zn"}, "end_over_the_start_eV": {"r²SCAN": 0.74, "HSE06": 0.85, "DD-PBE0": 0.88, "HISS": 1.1}, "barrier_eV": {"r²SCAN": 1.17, "HSE06": 1.35, "DD-PBE0": 1.39, "HISS": 1.65, "HSE06, relaxed": 1.39}, "barrier's_range_across_methods": {"eV": 0.48, "percent_of_their_mean": 35}, "zero-point_change_eV": -0.05, "other_saddles_that_slow_it": [{"over_r²SCAN's_highest_eV": {"r²SCAN": -0.02, "HSE06": -0.13, "DD-PBE0": -0.17, "HISS": -0.4}, "imaginary_wavenumber_cm⁻¹": 125, "zero-point_change_eV": -0.03, "prefactor_THz": {"100 °C": 26.0, "250 °C": 27.0, "400 °C": 27.0}}], "rates": {"100 °C": {"prefactor_THz": 94.0, "log10_of_the_rate_per_second": {"DD-PBE0": -4.8}}, "250 °C": {"prefactor_THz": 82.0, "log10_of_the_rate_per_second": {"DD-PBE0": 0.5}}, "400 °C": {"prefactor_THz": 77.0, "log10_of_the_rate_per_second": {"DD-PBE0": 3.4}}}, "notes": ["At the saddle, in r²SCAN, HSE06, HISS and relaxed HSE06, the highest filled level lies over the conduction edge or within 0.3 eV of it, so in a larger cell the band may take its electrons.", "At the end, in r²SCAN and HSE06, the highest filled level lies over the conduction edge or within 0.3 eV of it, so in a larger cell the band may take its electrons.", "At the end, relaxing in HSE06 led to another structure, with a move of 1.5 Å, so that has no value.", "Its rates count the other saddle given too, while the barrier and the prefactor beside them are those of r²SCAN's highest alone. A height over it is from single points at both saddles, as the search left them, with spin tested only at a narrow gap."]}], "notes": ["The search went on past any minimum in which its electrons stayed on the same two metals, or in the same lone pair of a Sn, Sb or Ge, and counted that as its own site."]}], "note_on_the_runs": "A run of rough relaxations has up to four, with the time of all and the steps of the longest.", "run_times": ["rough r²SCAN relaxations of a search, in our DFT code, 17 runs (149 atoms): 237 to 1,847 s each on 4 vCPUs (AMD EPYC, Intel Xeon).", "rough r²SCAN bands, with their saddles and descents, in our DFT code, 112 runs (149 atoms): 116 to 5,277 s each on 4 vCPUs (AMD EPYC, AMD EPYC 9755, Intel Xeon).", "r²SCAN saddle search and single point, in our DFT code, 5 runs (149 atoms): 168 to 284 s each on 8 vCPUs (AMD EPYC).", "single points in HSE06, DD-PBE0, HISS, with the search for lower states, in our DFT code, 8 runs (149 atoms): 36 to 89 s each on one H100.", "HSE06 saddle search and single point, in our DFT code, 3 runs (149 atoms): 28 to 38 s each on one H100.", "r²SCAN relaxation and single point, in our DFT code, 4 runs (149 atoms): 134 to 536 s each on 8 vCPUs (AMD EPYC, AMD EPYC 9755).", "HSE06 relaxation and single point, in our DFT code, 4 runs (149 atoms): 21 to 35 s each on one H100.", "the whole cell's rough r²SCAN force constants, by finite differences, in our DFT code, 9 runs (149 atoms): 142 to 167 s each on one H100.", "single points in r²SCAN, HSE06, DD-PBE0, HISS, with the search for lower states, in our DFT code, 8 runs (149 atoms): 39 to 130 s each on one H100."]}